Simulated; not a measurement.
{"formula": "Ca3Zn4", "space_group": "Cmcm", "property": "Bader charges", "method": {"name": "r²SCAN, with Bader's analysis of the density", "program": "our DFT code", "known_error": "In our tests on over 100 crystals, our DFT code's and VASP's mean charges of an element differed by 0.01 e in the median, and by about 0.3 e at most, in perchlorates, where our DFT code's match a calculation with all the electrons."}, "notes": ["Sites are numbered by element in the order of the structure's list, and are given only where an element's atoms differ by 0.05 e or more.", "A Bader charge is not an oxidation state: in a salt it's usually smaller, and in an alloy it also counts how the atoms share the space.", "Our own script averages the atoms' charges, and gives any maximum of the density on a bond between two like atoms of a non-metal or metalloid to those atoms.", "Electrons between the atoms, as in an electride, count as an atom's unless the density has a maximum there."], "caution": "The crystal's structure or ground state is in some doubt; see the notes after the results.", "structure": {"cell": {"a": 4.443, "b": 10.786, "c": 13.729}, "sites": [["Ca", "4c", 0, 0.0218, 0.25], ["Ca", "8f", 0, 0.2686, 0.6052], ["Zn", "4a", 0, 0, 0], ["Zn", "4c", 0, 0.3251, 0.25], ["Zn", "8f", 0, 0.4427, 0.0848]], "relaxed_in": "r²SCAN", "starting_structure": "a guess, made by putting other elements into another crystal's structure, and relaxing or resizing it with learned potentials"}, "values": {"mean_charges_e": {"Ca": 1.31, "Zn": -0.98}, "charges_of_unlike_sites_e": {"Zn1": -0.82, "Zn2": -1.39, "Zn3": -0.85}, "mean_basin_volumes_Å3": {"Ca": 16.4, "Zn": 28.8}}, "ground_state": {"method": "r²SCAN", "program": "our DFT code", "energy_above_hull_meV_per_atom": 5, "magnetic_order": "none"}, "notes_on_the_results": {"notes": ["The remaining notes are on the crystal's structure and ground state.", "Learned potentials relaxed some other structures of this formula and put them higher, and DFT didn't calculate them, so one may still be lower."]}, "run_times": {"this_property": ["Our DFT code, r²SCAN single point with Bader charges (14 atoms, 288 k-points): 14 s on 16 vCPUs (AMD EPYC)."]}}